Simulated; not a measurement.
{"formula": "Ba3LaInSe6", "space_group": "R-3c", "property": "band gap", "method": {"name": "HSE06, without phonons or spin–orbit coupling, but for the values that name the coupling", "program": "dft", "known_error": "In our tests on 150 semiconductors to which it gave 1 to 4 eV, HSE06 missed the measured gap by 0.3 eV on average, and was up to about 1 eV too narrow in ionic ones."}, "notes": ["Coordinates of k are in the reciprocal axes of the conventional cell."], "structure": {"cell": {"a": 12.593, "c": 14.663}, "sites": [["Ba", "18e", 0.3829, 0, 0.25], ["La", "6a", 0, 0, 0.25], ["In", "6b", 0, 0, 0], ["Se", "36f", 0.0302, 0.1902, 0.3872]], "relaxed_in": "r²SCAN+rVV10", "starting_structure": "a guess, made by putting other elements into another crystal's structure, and relaxing or resizing it with learned potentials"}, "values": {"band_gap_eV": 2.46, "gap_type": "indirect", "valence_top_at": "zone-boundary point k = (0.5, 0.5, 0)", "conduction_bottom_at": "Γ", "least_direct_gap_eV": 2.55, "least_direct_gap_at": "Γ", "band_gap_with_spin_orbit_eV": 2.43}, "ground_state": {"method": "r²SCAN+rVV10", "program": "dft", "energy_above_hull_meV_per_atom": 0, "band_gap_eV": 2.04, "magnetic_order": "none"}, "notes_on_the_results": {"notes": ["The gap with spin–orbit coupling is HSE06's, less the 0.03 eV that the coupling takes from the gap in r²SCAN on this structure."]}, "run_times": {"this_property": ["HSE06 single point with band energies (22 atoms, 3×3×3 k-mesh, bands at 3 k-points): 40 s on 32 vCPUs (AMD EPYC).", "r²SCAN single point, 2 runs (22 atoms): 17 s (3×3×3 k-mesh) and 29 s (54 k-points) on 4 vCPUs (AMD EPYC).", "r²SCAN single point with band energies (22 atoms, 3×3×3 k-mesh, bands at 28 k-points): 18 s on 16 vCPUs (AMD EPYC).", "r²SCAN single point with band energies (22 atoms, 3×3×3 k-mesh, bands at 9 k-points): 34 s on 4 vCPUs (Intel Xeon).", "r²SCAN+SOC single point with band energies (22 atoms, 3×3×3 k-mesh, with a search for the band edges over many further k-points): 43 s on 16 vCPUs (AMD EPYC).", "Together these used 43 vCPU-minutes.", "Of these, the runs added for a study of the band edges with spin–orbit coupling (methods run: r²SCAN, r²SCAN+SOC) used 22 vCPU-minutes.", "A calculation may also rest on runs that weren't added for it."]}}